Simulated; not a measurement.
{"subject": "a clean grain boundary", "material": "MoP (WC type)", "boundary": "(11-26) twin boundary", "method": "Plane-wave PAW DFT in our DFT code, at 0 K, without vibrations or spin–orbit coupling. The cell is a periodic bicrystal of 104 atoms, with two equivalent boundaries about 13 Å apart. r²SCAN relaxed its atoms (to 0.01 eV/Å, from a shaken start in place of the program's test for saddles) and its third vector, with the other two held at r²SCAN's bulk lattice. The boundary's energy is the bicrystal's excess over the perfect crystal, on the same k-points in the plane. The work of separation is the energy to part one boundary into two faces in 2 times its repeat, so it has no plastic work and no larger reconstruction. The faces are as the cut leaves them, and may keep part of the boundary. They may also be rough, or rebuild within that repeat as they relax. r²SCAN relaxed the faces on a coarser mesh, and their energy is on one as fine as the bicrystal's. The values in PBEsol and RPBE are single points on r²SCAN's structures, scaled evenly to each method's own bulk volume. The bicrystal's mesh has 64 k-points, a Gaussian smearing of 0.15 eV is extrapolated to none, and the smooth cutoff's middle is 450 eV in r²SCAN, 450 eV in PBEsol and 450 eV in RPBE. The search for lower electronic states was on for these energies.", "search": "Potentials only proposed the structures. 1,549 trials, many with annealing, varied the grains' slide and the boundary's number of atoms, in repeats of up to 2 coincidence cells, at the crystal's own composition. Most ran on the learned potential NEP89, and the learned potential PET-MAD ranked the best. The first two searches, which were independent, ended on the same energy. r²SCAN relaxed 4 candidates, and this is the lowest that ended soundly, or the simplest within 0.003 J/m² plus 0.7% of it. The cut is the weaker in r²SCAN of the two weakest that the potential found in 824 trials, in the boundary's own repeat and a larger one. It tried flat and wavy cuts, and others from annealing which side each atom goes to, on a fitted count of broken bonds.", "lab_check": "Our energies of conducting compounds' boundaries have no lab check, as we found no usable measurement.", "our_tests": "These are of samples from all our crystals. Of 62 boundaries searched again, about three times as long and from other seeds, 4 fell by 3 to 5% in energy and no other by over 1%. In 30, grains 1.7 times as thick changed the energy by 1.3% on average (at most 6.5%), and the excess volume by 0.03 Å (10% of its mean). Relaxing 13 again, with no symmetry and the program's own tolerances and test for saddles, left 12 within 0.5%, while one grain of the other transformed. On six, VASP's r²SCAN was within 3% of our DFT code's in the work of separation, and in the energy within 4%, or 0.003 J/m² for a twin of 0.02.", "doubts": ["Its work of separation is an upper bound, as a larger repeat or a further search may find a weaker cut."], "geometry": {"relation": "The upper grain is the lower one turned by 180° about the boundary's normal.", "disorientation_deg": 69, "lower_grain's_directions": {"x": "[1-100]", "y": "[11-2-1]"}, "r²SCAN_lattice_constants_A": [3.235, 3.235, 3.181], "in_series": ["twins by 180° on planes through [1-100], at 37° (twice the plane's angle to (0001))"]}, "boundary_energy_J_m2": {"r²SCAN": 1.972, "PBEsol": 1.993, "RPBE": 1.746}, "work_of_separation_J_m2": {"r²SCAN": 2.71, "PBEsol": 3.16, "RPBE": 2.17}, "agreement": "The methods agree on the sign of the boundary's energy, and span 13% of r²SCAN's value. The methods agree on the sign of the work of separation, and span 37% of r²SCAN's value.", "r²SCAN_plain_faces": {"about": "r²SCAN relaxed the perfect crystal's slab, 14 Å thick or more and in its smallest repeat, at the flat cut on this plane that the potential found weakest. Where the grains' planes differ, it's the mean of their two slabs. They weren't rebuilt, and here lie well above the faces that the boundary's own cut leaves. The work to those faces is the work of that cleaving less the boundary's energy.", "work_of_cleaving_the_perfect_crystal_J_m2": 5.42, "work_of_separation_to_those_faces_J_m2": 3.45}, "r²SCAN_form": {"about": "A bond joins unlike atoms within 3.07 Å, so any between like atoms go uncounted. An atom is disturbed if its nearest shells, of twelve or more atoms, lie, as a root mean square, over a tenth of the shortest bond from their places in either grain. A hole's radius is the distance from its middle to the nearest nucleus. Counts are for one boundary.", "excess_volume_A3_per_A2": 0.39, "repeat_in_coincidence_cells": 1, "repeat's_area_A2": 57.2, "the_boundary's_plane_is": "no mirror or glide plane", "disturbed_atoms_per_nm2": 38.4, "net_bonds_missing_per_nm2": 10.5, "bonds_cut_in_separation_per_nm2": 24.5, "shortest_distances_A": {"bicrystal": {"Mo–Mo": 2.77, "Mo–P": 2.32, "P–P": 2.89}, "bulk": {"Mo–Mo": 3.18, "Mo–P": 2.45, "P–P": 3.18}}, "roomiest_hole's_radius_A": {"bicrystal": 2.17, "bulk": 2.03}}, "r²SCAN_sites": {"about": "The 12 most disturbed of the boundary's unlike sites, and then the bulk's.", "columns": ["element", "height_over_the_boundary_A", "in_each_repeat", "bonds", "shortest_bond_A", "mean_bond_A", "voronoi_volume_A3", "bader_charge_e"], "rows": [["Mo", 0.68, 2, 5, 2.32, 2.4, 15.0, 0.78], ["Mo", 0.77, 2, 6, 2.4, 2.55, 16.0, 0.83], ["P", 0.52, 2, 5, 2.36, 2.42, 15.3, -0.76], ["P", 0.81, 2, 6, 2.37, 2.54, 16.0, -0.86], ["Mo", 1.48, 2, 5, 2.35, 2.45, 16.0, 0.8], ["P", 1.35, 2, 5, 2.44, 2.52, 16.3, -0.7], ["P", 1.99, 2, 5, 2.39, 2.45, 15.6, -0.72], ["Mo", 2.04, 2, 5, 2.38, 2.46, 15.7, 0.7], ["P", 2.52, 2, 6, 2.32, 2.44, 14.2, -0.82], ["P", 2.91, 2, 6, 2.37, 2.46, 14.6, -0.88], ["Mo", 2.93, 2, 6, 2.4, 2.46, 14.5, 0.83], ["Mo", 2.43, 2, 6, 2.44, 2.47, 14.7, 0.82], ["Mo", "bulk", null, 6, 2.45, 2.45, 14.4, 0.81], ["P", "bulk", null, 6, 2.45, 2.45, 14.4, -0.81]]}, "r²SCAN_other_forms": [{"repeat_in_coincidence_cells": 2, "boundary_energy_J_m2": 2.128, "excess_volume_A3_per_A2": 0.41}, {"repeat_in_coincidence_cells": 1, "boundary_energy_J_m2": 2.159, "excess_volume_A3_per_A2": 0.29}], "r²SCAN_structure": {"about": "The relaxed bicrystal, in Cartesian Å. One boundary lies at z = 13.49, and the other at about 0.", "cell": [[5.604, 0.0, 0.0], [0.0, 10.214, 0.0], [0.0, 0.0, 26.987]], "atoms": ["P 4.83 3.52 0.52", "Mo 0.08 8.93 0.68", "Mo 2.80 0.28 0.77", "P 1.98 5.51 0.81", "P 4.75 6.75 1.35", "Mo 0.10 1.54 1.48", "P 2.00 8.38 1.99", "Mo 2.94 3.34 2.04", "Mo 0.12 4.80 2.43", "P 4.67 9.92 2.52", "P 1.97 1.31 2.91", "Mo 2.91 6.36 2.93", "P 4.78 2.76 3.46", "Mo 0.09 7.86 3.49", "P 1.96 4.33 3.96", "Mo 2.85 9.47 3.98", "P 4.78 5.84 4.45", "Mo 0.10 0.74 4.50", "P 1.95 7.40 4.98", "Mo 2.89 2.28 5.00", "Mo 0.10 3.81 5.47", "P 4.76 8.92 5.48", "Mo 2.90 5.37 5.97", "P 1.95 0.27 6.02", "P 4.76 1.78 6.50", "Mo 0.08 6.88 6.51", "Mo 2.89 8.44 6.99", "P 1.96 3.33 6.99", "P 4.76 4.84 7.48", "Mo 0.09 9.95 7.53", "P 1.95 6.40 8.01", "Mo 2.90 1.30 8.02", "Mo 0.08 2.83 8.50", "P 4.75 7.92 8.51", "Mo 2.91 4.37 8.99", "P 1.98 9.49 9.04", "Mo 0.05 5.85 9.51", "P 4.76 0.77 9.53", "Mo 2.90 7.46 10.00", "P 1.97 2.35 10.03", "Mo 0.10 8.96 10.57", "P 4.78 3.80 10.59", "P 1.87 5.40 10.97", "Mo 2.92 0.31 11.06", "Mo 0.14 1.76 11.45", "P 4.80 6.94 11.50", "Mo 2.90 3.57 12.02", "P 1.95 8.57 12.14", "P 4.78 9.81 12.68", "Mo 5.60 4.83 12.72", "Mo 2.88 6.39 12.82", "P 2.02 1.59 12.97", "P 0.78 6.70 14.01", "Mo 5.53 1.28 14.17", "Mo 2.81 9.94 14.27", "P 3.62 4.71 14.30", "P 0.85 3.46 14.85", "Mo 5.50 8.67 14.97", "P 3.60 1.84 15.48", "Mo 2.66 6.87 15.53", "Mo 5.48 5.41 15.92", "P 0.93 0.29 16.01", "P 3.63 8.91 16.40", "Mo 2.70 3.85 16.42", "P 0.83 7.45 16.95", "Mo 5.51 2.35 16.99", "P 3.64 5.88 17.46", "Mo 2.76 0.75 17.47", "P 0.82 4.38 17.95", "Mo 5.50 9.47 17.99", "P 3.65 2.81 18.47", "Mo 2.72 7.94 18.49", "Mo 5.51 6.40 18.96", "P 0.85 1.29 18.98", "Mo 2.71 4.84 19.46", "P 3.65 9.95 19.51", "P 0.84 8.44 19.99", "Mo 5.52 3.34 20.00", "Mo 2.72 1.77 20.48", "P 3.64 6.88 20.49", "P 0.85 5.37 20.97", "Mo 5.51 0.26 21.02", "P 3.65 3.82 21.50", "Mo 2.70 8.92 21.52", "Mo 5.52 7.38 21.99", "P 0.85 2.29 22.01", "Mo 2.70 5.85 22.49", "P 3.62 0.73 22.53", "Mo 5.56 4.36 23.01", "P 0.84 9.44 23.02", "Mo 2.71 2.75 23.49", "P 3.63 7.87 23.53", "Mo 5.50 1.26 24.06", "P 0.83 6.41 24.08", "P 3.73 4.82 24.47", "Mo 2.68 9.91 24.56", "Mo 5.46 8.45 24.95", "P 0.80 3.27 25.00", "Mo 2.70 6.65 25.51", "P 3.66 1.65 25.63", "P 0.82 0.40 26.18", "Mo 0.01 5.38 26.21", "Mo 2.73 3.82 26.31", "P 3.58 8.62 26.47"]}, "notes_on_the_results": {"doubts": ["In r²SCAN and RPBE the cleaved cell is spin-polarised."]}, "run_times": ["search for the boundary's low forms, on the learned potential NEP89 (in LAMMPS) and the learned potential PET-MAD, 2 runs: 689 to 994 s each on 16 vCPUs (Intel Xeon).", "r²SCAN relaxation of the bulk, in our DFT code (2 atoms): 25 s on 16 vCPUs (AMD EPYC).", "r²SCAN relaxation of one form of the boundary, with single points of it and of the perfect crystal, in our DFT code, 3 runs (92 to 104 atoms): 692 to 780 s each on 16 vCPUs (Intel Xeon).", "r²SCAN relaxation of one form of the boundary, with single points of it and of the perfect crystal, in our DFT code (180 atoms): 664 s on 32 vCPUs (AMD EPYC).", "r²SCAN single points of the bicrystal and the perfect crystal, in our DFT code (104 atoms): 1,532 s on 32 vCPUs (Intel Xeon).", "search for the weakest cut, on the learned potential PET-MAD, 2 runs (104 to 208 atoms): 82 to 234 s each on 16 vCPUs (Intel Xeon).", "r²SCAN relaxation and single point of the cleaved cell, in our DFT code, 2 runs (104 atoms): 2,523 to 2,726 s each on 32 vCPUs (AMD EPYC, Intel Xeon).", "search for the weakest cut, by annealing on broken bonds and then on the learned potential PET-MAD, 2 runs (104 to 208 atoms): 173 to 419 s each on 16 vCPUs (AMD EPYC, Intel Xeon).", "r²SCAN relaxation and single point of the cleaved cell, in our DFT code, 3 runs (56 to 208 atoms): 56 to 406 s each on one H100.", "PBEsol relaxation of the bulk, in our DFT code (2 atoms): 21 s on 16 vCPUs (AMD EPYC).", "PBEsol single points of the bicrystal and the perfect crystal, in our DFT code (104 atoms): 49 s on one H100.", "PBEsol single point of the cleaved cell, in our DFT code (208 atoms): 58 s on one H100.", "RPBE relaxation of the bulk, in our DFT code (2 atoms): 25 s on 16 vCPUs (AMD EPYC).", "RPBE single points of the bicrystal and the perfect crystal, in our DFT code (104 atoms): 44 s on one H100.", "RPBE single point of the cleaved cell, in our DFT code (208 atoms): 124 s on one H100.", "r²SCAN single points of the bicrystal and the perfect crystal, in our DFT code, 2 runs (96 to 180 atoms): 87 to 136 s each on one H100.", "search for the perfect crystal's weakest flat cut, on the learned potential PET-MAD (56 atoms): 26 s on 8 vCPUs (Intel Xeon)."]}